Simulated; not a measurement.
{"formula": "AuGaS2", "space_group": "Fdd2", "property": "effective masses", "method": {"name": "r²SCAN without spin–orbit coupling or phonons, as the bare bands' conductivity masses, averaged over each edge's carriers at 300 K", "program": "The DFT code and BoltzTraP2 26.3.1", "known_error": "In our tests against HSE06 with spin–orbit coupling, r²SCAN's mean masses were 8% off for the electrons of 12 semiconductors and 13% off for the holes of nine, which were mostly too light."}, "notes": ["A carrier's mass is the harmonic mean over directions.", "The distance to the next band is the least at one k-point, among the states within 0.1 eV of the edge.", "Spin–orbit coupling on its heavy atoms can change the masses markedly.", "Coordinates of k are in the reciprocal axes of the conventional cell.", "The remaining notes are on the crystal's structure and ground state.", "The gap in r²SCAN is typically 20 to 30% too narrow, by our tests."], "caution": "The crystal's structure or ground state is in some doubt; see the notes after the results.", "values": {"electron_mass_mₑ": 0.27, "electron_masses_by_direction_mₑ": {"along a": 0.16, "along c": 0.33, "along b": 0.53}, "electron_density_of_states_mass_mₑ": 0.3, "effective_density_of_conduction_states_at_300_K_per_cm3": 4e+18, "conduction_bottom_at": "Γ", "distance_to_the_next_conduction_band_eV": 0.92, "hole_mass_mₑ": 1.3, "hole_masses_by_direction_mₑ": {"along c": 1.1, "along b": 1.4, "along a": 1.5}, "hole_density_of_states_mass_mₑ": 3.0, "effective_density_of_valence_states_at_300_K_per_cm3": 1.3e+20, "valence_top_at": "near k = (0.44, 0.75, 0)", "distance_to_the_next_valence_band_eV": 0.06}, "structure": {"cell": {"a": 7.906, "b": 8.133, "c": 10.974}, "sites": [["Au", "8a", 0, 0, 0], ["Ga", "8a", 0, 0, 0.4089], ["S", "16b", 0.0335, 0.2607, 0.8029]], "relaxed_in": "r²SCAN", "starting_structure": "a guess, made by putting other elements into another crystal's structure, and relaxing or resizing it with learned potentials"}, "ground_state": {"method": "r²SCAN", "program": "dft", "energy_above_hull_meV_per_atom": 81, "magnetic_order": "none"}, "notes_on_the_results": {"notes": ["The remaining notes are on the crystal's structure and ground state.", "Another structure of this formula, one built by analogy with a form of AgGaS₂, in space group Cc, lies 46 meV per atom below the crystal."]}, "run_times": {"this_property": ["r²SCAN single point with band energies, 2 runs (8 atoms, 4×4×4 k-mesh): 6 s (bands at 1 k-point) and 18 s (bands at 58 k-points) on 4 vCPUs (Intel Xeon).", "r²SCAN single point with band energies, 5 runs (8 atoms, 4×4×4 k-mesh): from 8 s (bands at 253 k-points) to 16 s (bands at 320 k-points) on 16 vCPUs, summing to 60 s.", "BoltzTraP2, band interpolation and Boltzmann transport (8 atoms, 5 bands, 720 irreducible k-points): 24 s on 4 vCPUs (AMD EPYC).", "Together these used 19 vCPU-minutes."]}}